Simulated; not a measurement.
{"property": "segregation of a dopant, solute or vacancy to a planar fault", "host": "Ge", "host_structure": "diamond-cubic", "fault": "extrinsic stacking fault on (1 1 1)", "guest": "As on a site of Ge, neutral, with its carrier, as in a heavily doped crystal", "series": ["Guests on sites of Ge at the extrinsic stacking fault on (1 1 1) in diamond-cubic Ge"], "definition": "A segregation energy is that of the cell with the guest at a site, less that with it at the reference, 11.1 Å from the fault's middle. A negative one means that the fault binds the guest. The record is for this charge alone, which needn't be the stable one. The dopant's carrier stays in the cell, at 2.6×10²⁰ per cm³, so a shallow one stands for a heavily doped crystal, and not for a lone neutral dopant.", "method": "r²SCAN in VASP 6.6.1, with plane waves and PAW, in a fixed periodic cell of 168 sites, in which the faults lie 23 Å apart and the guest 13.9 Å from its images. The learned potential PET-MAD, which knows no charge, relaxed 24 starts, with the guest or its neighbours pushed off each site. r²SCAN relaxed every atom, from each ideal site, shaken and without symmetry. It took the PAW files Ge and As, and our own optimiser moved the atoms. Any Bader charges are critic2's, on VASP's grid, and any moments are within the PAW spheres. The plane waves had a cutoff of 350 eV, with Gaussian smearing of 0.05 eV, and energies are taken to zero width. It was relaxed on 3×3×1 k-points, and its energy is on 5×5×2. Each final structure was run with and without spin, on the coarser mesh, unless it had closed shells and a gap of over 0.4 eV, and the lower state kept. HSE06 and PBEsol repeated the main sites as single points on r²SCAN's structures, at 350 and 350 eV. The structures were scaled by 1.004 for PBEsol, which brings the pure host to that functional's own volume. HSE06 began from r²SCAN's spin, at the one k-point (¼, ¼, ¼) and with a coarser grid for the orbitals, and its energies add r²SCAN's change from those to its own mesh and grid. There is no spin–orbit coupling, and no vibration or temperature. Neighbours are listed out to 3.00 Å, or to 1.22 times the nearest one's distance if that is more. The clean fault's and the perfect crystal's values are from smaller cells, with their own meshes and cutoffs.", "known_errors": "No segregation energy has been checked against a measurement. Wider or longer cells moved ten guests' energies by 0.003 eV (3%) on average, and at most by 0.019. A search with about three times the starts, and harder shakes, changed one of 32 cases drawn at random by over 0.01 eV: an interstitial H, by 0.08. None of those guests had a lone pair. Any checks and tests that are quoted were made in another program, our DFT code, on like cells. On 33 cases in semiconductors, the two programs' segregation energies differed on average by 0.005 eV (2%) in r²SCAN and 0.004 (2%) in HSE06, and at most by 0.04 of 1.5 eV.", "doubts": ["Some of these results are doubtful; see the notes after them."], "segregation_energy_on_the_site_nearest_the_fault's_middle_eV": {"r2SCAN": -0.004, "HSE06": -0.008, "PBEsol": 0.008}, "agreement": "Every method is within 0.01 of zero.", "lowest_site_near_the_fault": {"height_ang": -4.53, "segregation_energy_eV": {"r2SCAN": -0.036, "HSE06": -0.034, "PBEsol": -0.033}}, "sites": [{"height_ang": -1.23, "segregation_energy_eV": {"r2SCAN": -0.004, "HSE06": -0.008, "PBEsol": 0.008}, "r2SCAN": {"without_the_guest": {"stacking": "cubic", "neighbours_ang": "4 Ge at 2.459"}, "neighbours_ang": "1 Ge at 2.498, 3 Ge at 2.506", "move_off_the_site_ang": 0.01, "bader_charge_e": -0.4, "segregation_on_the_coarser_mesh_eV": 0.004}}, {"height_ang": -2.05, "segregation_energy_eV": {"r2SCAN": -0.025, "HSE06": -0.024, "PBEsol": -0.023}, "r2SCAN": {"without_the_guest": {"stacking": "hexagonal", "neighbours_ang": "3 Ge at 2.460, 1 Ge at 2.480"}, "neighbours_ang": "3 Ge at 2.507, 1 Ge at 2.533", "move_off_the_site_ang": 0.01, "bader_charge_e": -0.4, "segregation_on_the_coarser_mesh_eV": -0.028}}, {"height_ang": -4.53, "segregation_energy_eV": {"r2SCAN": -0.036, "HSE06": -0.034, "PBEsol": -0.033}, "r2SCAN": {"without_the_guest": {"stacking": "hexagonal", "neighbours_ang": "3 Ge at 2.460, 1 Ge at 2.480"}, "neighbours_ang": "3 Ge at 2.506, 1 Ge at 2.532", "move_off_the_site_ang": 0.0, "bader_charge_e": -0.4, "segregation_on_the_coarser_mesh_eV": -0.034}}, {"height_ang": -5.35, "segregation_energy_eV": {"r2SCAN": -0.032}, "r2SCAN": {"without_the_guest": {"stacking": "cubic", "neighbours_ang": "4 Ge at 2.460"}, "neighbours_ang": "4 Ge at 2.506", "move_off_the_site_ang": 0.0, "bader_charge_e": -0.4, "segregation_on_the_coarser_mesh_eV": -0.02}}, {"height_ang": -8.63, "segregation_energy_eV": {"r2SCAN": 0.002}, "r2SCAN": {"without_the_guest": {"stacking": "cubic", "neighbours_ang": "4 Ge at 2.460"}, "neighbours_ang": "4 Ge at 2.507", "move_off_the_site_ang": 0.0, "bader_charge_e": -0.4, "segregation_on_the_coarser_mesh_eV": -0.002}}, {"height_ang": -11.09, "role": "the reference", "stands_at_eV": 0.0, "r2SCAN": {"without_the_guest": {"stacking": "cubic", "neighbours_ang": "4 Ge at 2.460"}, "neighbours_ang": "4 Ge at 2.507", "move_off_the_site_ang": 0.0, "bader_charge_e": -0.4}}], "relaxation_volume_at_the_reference_from_the_cell's_pressure_r2SCAN_ang3": 7.4, "clean_fault_r2SCAN": {"energy_mJ_per_m2": 71.8, "expansion_along_the_normal_ang": 0.043, "volume_for_each_site_ang3": 22.95}, "perfect_crystal_r2SCAN": {"space_group": "Fd-3m (227)", "unstrained_cell_to_which_the_indices_refer": {"a_ang": 5.68, "b_ang": 5.68, "c_ang": 5.68, "alpha": 90.0, "beta": 90.0, "gamma": 90.0}, "bulk_modulus_at_fixed_shape_and_sites_GPa": 73, "unstrained_gap_on_its_own_denser_mesh_eV": 0.37}, "structures_r2SCAN": {"about": "The atoms are those nearest the guest, in Å from it, with z along the fault's normal.", "cell_ang": [[12.049, -6.957, 0.0], [0.0, 13.913, 0.0], [0.0, 0.0, 22.998]], "at_a_height_of_-1.23_ang": ["As 0.000 0.000 0.000", "Ge 0.002 -0.002 2.498", "Ge 2.046 -1.181 -0.835", "Ge -2.045 -1.182 -0.838", "Ge 0.002 2.362 -0.837", "Ge -2.026 1.170 3.267", "Ge 2.029 1.170 3.269", "Ge 0.001 -2.343 3.269", "Ge -2.028 3.476 0.012", "Ge 2.030 3.476 0.012", "Ge -4.024 0.018 0.012", "Ge -1.996 -3.496 0.012", "Ge 4.027 0.017 0.012", "Ge 1.998 -3.496 0.012", "Ge -2.003 -1.158 -3.324", "Ge 0.001 2.313 -3.325", "Ge 2.006 -1.158 -3.322", "Ge 0.002 -0.001 -4.141"], "at_the_reference": ["As 0.000 0.000 0.000", "Ge 2.047 1.182 -0.835", "Ge 0.000 -2.364 -0.835", "Ge -2.047 1.182 -0.835", "Ge 0.000 0.000 2.508", "Ge 1.998 3.495 0.013", "Ge 4.026 -0.017 0.013", "Ge -2.028 -3.478 0.013", "Ge 2.028 -3.478 0.013", "Ge -4.026 -0.017 0.013", "Ge -1.998 3.495 0.012", "Ge 1.999 1.154 -3.300", "Ge 0.000 -2.308 -3.300", "Ge -1.999 1.154 -3.300", "Ge -2.027 -1.171 3.278", "Ge 2.028 -1.171 3.278", "Ge 0.000 2.341 3.278"]}, "notes_on_the_results": {"doubts": ["In HSE06 a structure had a closed gap at its one k-point."]}, "run_times": ["r²SCAN relaxation of the perfect crystal, in VASP (2 atoms): 169 s on 16 vCPUs (AMD EPYC).", "r²SCAN relaxation of a fault, with single points of it and of the perfect crystal, in VASP (14 atoms): 325 s on 32 vCPUs (AMD EPYC).", "a search of a guest's sites and forms on the learned potential PET-MAD (168 atoms): 91 s on 16 vCPUs (AMD EPYC).", "r²SCAN runs of the wide cell without a guest, in VASP, 2 runs (168 atoms): 1,089 to 3,844 s each on 32 vCPUs (AMD EPYC).", "r²SCAN relaxation and single point of a guest at one site, in VASP, 6 runs (168 atoms): 6,015 to 12,650 s each on 32 vCPUs (AMD EPYC, Intel Xeon).", "HSE06 single points on r²SCAN's structures, in VASP, 4 runs (168 atoms): 1,546 to 1,857 s each on 32 vCPUs (AMD EPYC, Intel Xeon).", "PBEsol search for the perfect crystal's volume, in VASP (2 atoms): 15 s on 16 vCPUs (AMD EPYC).", "PBEsol single points on r²SCAN's structures, in VASP, 4 runs (168 atoms): 3,100 to 3,984 s each on 32 vCPUs (AMD EPYC)."]}